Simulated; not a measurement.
{"material": "R-3m NaInSe₂(10-14) on F-43m ZnSe(110)", "family": "junctions of semiconductors and insulators", "design": {"substrate": "ZnSe", "film": "NaInSe2", "fit": 1}, "method": "One abrupt interface between two stoichiometric slabs in vacuum, at 0 K, with the film strained to the substrate. Indices are on the axes of each space group's standard setting. Each crystal was relaxed beforehand in r²SCAN+rVV10 in VASP. The learned potential PET-MAD ranked its faces and endings, and with D3 chose the arrangement, and but for magnetic metals and some other magnets set the film's thinning and inner displacements and each slab's far face, which DFT holds as they are. r²SCAN+rVV10 in our DFT code (PAW, 480 eV, dipole correction) relaxed up to 6 Å on each side of the interface, and the same atoms of each slab alone, for up to three pairs of endings. The values are those of the pair with the highest work of separation less the cost of its two cuts, which is the potential's less what the bare slabs gain in DFT. Band edges are those of the unstrained bulk crystals in HSE06, plus any spin–orbit shift from r²SCAN in VASP, lined up by the atoms' potentials in each slab's middle, and followed to the interface along any field there.", "check_against_measurements": {"summary": "The valence offsets were compared with published measurements on 103 pairs, whatever face was measured, and the conduction offsets on 40, many of them derived from measured gaps. They were 0.91 and 0.93 eV off (root mean square). Half of the valence offsets were within 0.38 eV, but 19 missed by over 1 eV, and the worst by 3.9 eV. Sorted afterwards, those with a face that is said to be made neutral by a partly filled plane, or with a warning of a field, did no better than predicting no change, and those with a gap of over 6 eV were about 1.2 eV off. The work and the dipole are unchecked. About a fifth of the library was added after this comparison: most of its magnets, ordered alloys and semimetals, every crystal of over 24 atoms, and those with Pr, Nd or a noble gas.", "properties": {"valence offset": {"bar": "missed, with a mean error in a change of 0.92 eV, against a bar of 0.35 and 1.76 for predicting no change", "least_change_taken_as_resolved": "0.95 eV"}, "conduction offset": {"bar": "missed, with a mean error in a change of 0.70 eV, against a bar of 0.35 and 1.42 for predicting no change", "least_change_taken_as_resolved": "0.95 eV"}}}, "known_limit": "Our DFT code often warns that a k-mesh, which is shifted off Γ, lacks the crystal's symmetry. For 107 bulk crystals with that warning, the HSE06 gaps were within 0.1 eV of VASP's. Its effect on the slabs is untested.", "warnings": ["Nothing tests how far the two crystals would react in time, or whether this interface could be grown. Other faces, endings or oxygen contents can give very different values."], "substrate": {"formula": "ZnSe", "space_group": "F-43m", "lattice_lengths_A": [5.645, 5.645, 5.645], "face": "(110)", "cells_in_the_ending": 1, "outer_planes_before_relaxing": "ZnSe, ZnSe at 2.0 Å", "on_the_relaxed_bare_face": "each element's outermost atom lies at a depth of 0.0 Å for Se and 0.6 Å for Zn", "hse06_gap_eV": 2.34, "r2scan_rvv10_gap_without_spin_orbit_coupling_eV": 1.87, "spin_orbit_coupling_included": true, "bare_ionisation_energy_eV": 6.18, "bare_electron_affinity_eV": 3.84}, "film": {"formula": "NaInSe2", "space_group": "R-3m", "lattice_lengths_A": [3.979, 3.979, 20.692], "face": "(10-14)", "cells_in_the_ending": 1, "outer_planes_before_relaxing": "NaInSe₂, NaInSe₂ at 3.0 Å", "on_the_relaxed_bare_face": "each element's outermost atom lies at a depth of 0.0 Å for Se, 0.2 Å for Na and 0.5 Å for In", "note": "The lattice lengths are the unstrained crystal's, and the bare levels the strained film's.", "hse06_gap_eV": 1.78, "r2scan_rvv10_gap_without_spin_orbit_coupling_eV": 1.46, "spin_orbit_coupling_included": true, "bare_ionisation_energy_eV": 5.61, "bare_electron_affinity_eV": 3.83}, "fit": "2 cells of NaInSe₂(10-14) on 3 of ZnSe(110), with [1-210] along [1-10], in 67.6 Å² and 124 atoms; the film is strained by +2.2% and +0.3% in the plane and −0.4% along its normal", "values": {"valence_offset_eV": -0.48, "conduction_offset_eV": -1.04, "work_of_separation_J_per_m2": 0.48, "shortest_distance_across_A": 2.57, "interface_dipole_eV": -1.06, "alignment": "staggered (type II), with the lower conduction edge in NaInSe₂ and the higher valence edge in ZnSe"}, "standard_errors": {}, "definitions": {"valence_offset_eV": "The film's valence edge less the substrate's.", "conduction_offset_eV": "The film's conduction edge less the substrate's.", "work_of_separation_J_per_m2": "The energy to part the interface into two relaxed slabs, with the film still strained.", "shortest_distance_across_A": "The shortest distance between an atom of the substrate and one of the film.", "interface_dipole_eV": "How far joining raises the film's levels against the substrate's, from where a common vacuum level puts them."}, "search": ["the learned potential PET-MAD, with D3's dispersion, relaxed 32 placings, and has a work of separation of 0.53 J/m² for this one", "ZnSe ends, before relaxing and in one cell of its face, in ZnSe, ZnSe at 2.0 Å", "NaInSe₂ ends, before relaxing and in one cell of its face, in NaInSe₂, NaInSe₂ at 3.0 Å"], "other_endings": [], "bonding": "shortest distance across 2.57 Å (Se–Zn, the film's atom first); contacts within 1.17 times their covalent radii and 0.7 Å of both atoms' shortest: Se–Zn 4.4 per nm² at 2.57–2.60 Å, Na–Se 1.5 per nm² at 2.72 Å, In–Se 3.0 per nm² at 2.75–2.83 Å", "structure": {"cell_A": [[3.991, 0.0, 0.0], [0.0, 16.934, 0.0], [0.0, 0.0, 56.0]], "symbols": "Zn Se Zn Se Zn Se Zn Se Zn Se Zn Se Zn Se Zn Se Zn Se Zn Se Zn Se Zn Se Zn Se Zn Se Zn Se Zn Se Zn Se Zn Se Zn Se Zn Se Zn Se Zn Se Zn Se Zn Se Zn Se Zn Se Zn Se Zn Se Zn Se Zn Se Se Na In Se Se Na In Se Se Na In Se Se Na In Se Se Na In Se Se Na In Se Se Na In Se Se Na In Se Se Na In Se Se Na In Se Se Na In Se Se Na In Se Se Na In Se Se Na In Se Se Na In Se Se Na In Se", "substrate_atoms": 60, "positions_from_the_learned_potential_A": [[1.99, 3.24, 8.2], [3.99, 4.36, 7.56], [0.0, 16.92, 9.63], [2.0, 1.41, 9.73], [2.0, 2.83, 11.73], [0.0, 4.25, 11.69], [0.0, 0.0, 13.7], [2.0, 1.41, 13.7], [2.0, 2.82, 15.7], [0.0, 4.23, 15.7], [0.0, 0.0, 17.69], [2.0, 1.41, 17.69], [2.0, 2.82, 19.69], [0.0, 4.23, 19.69], [0.0, 16.86, 21.78], [2.0, 1.34, 21.64], [2.0, 2.97, 23.42], [0.0, 4.3, 23.6], [0.01, 0.43, 25.72], [2.0, 1.75, 25.48], [1.99, 8.88, 8.2], [3.99, 10.0, 7.56], [0.0, 5.63, 9.63], [2.0, 7.05, 9.73], [2.0, 8.48, 11.73], [0.0, 9.9, 11.69], [0.0, 5.64, 13.7], [2.0, 7.06, 13.7], [2.0, 8.47, 15.7], [0.0, 9.88, 15.7], [0.0, 5.64, 17.69], [2.0, 7.06, 17.69], [2.0, 8.47, 19.69], [0.0, 9.88, 19.69], [0.0, 5.68, 21.63], [2.0, 7.03, 21.61], [2.0, 8.34, 23.65], [0.0, 9.72, 23.54], [0.0, 5.65, 25.66], [2.0, 7.01, 25.64], [1.99, 14.53, 8.2], [3.99, 15.65, 7.56], [0.0, 11.28, 9.63], [2.0, 12.7, 9.73], [2.0, 14.12, 11.73], [0.0, 15.54, 11.69], [0.0, 11.29, 13.7], [2.0, 12.7, 13.7], [2.0, 14.11, 15.7], [0.0, 15.52, 15.7], [0.0, 11.29, 17.69], [2.0, 12.7, 17.69], [2.0, 14.11, 19.69], [0.0, 15.52, 19.69], [0.0, 11.31, 21.69], [2.0, 12.76, 21.75], [2.0, 14.12, 23.84], [0.0, 15.58, 23.94], [0.0, 11.05, 25.51], [2.0, 12.44, 25.63], [2.0, 1.68, 48.44], [0.01, 4.03, 48.25], [0.0, 16.86, 47.96], [2.0, 6.42, 48.15], [0.0, 16.68, 45.32], [2.0, 2.05, 45.44], [2.0, 6.25, 45.39], [0.0, 4.34, 45.3], [2.0, 6.24, 42.6], [0.0, 0.08, 42.52], [0.0, 4.31, 42.52], [2.0, 2.39, 42.43], [0.0, 4.28, 39.75], [2.0, 6.59, 39.66], [2.0, 2.36, 39.66], [3.99, 0.44, 39.58], [2.0, 2.33, 36.89], [0.0, 4.64, 36.8], [0.0, 0.41, 36.8], [2.0, 6.95, 36.72], [0.0, 0.38, 34.03], [2.0, 2.69, 33.95], [2.0, 6.92, 33.94], [3.99, 5.0, 33.86], [2.0, 6.84, 31.05], [3.99, 0.66, 31.14], [0.0, 4.91, 31.07], [2.0, 3.04, 30.89], [0.0, 4.55, 27.94], [2.0, 7.71, 28.26], [2.0, 2.69, 28.07], [0.0, 0.72, 28.26], [2.0, 10.15, 48.44], [0.01, 12.5, 48.25], [0.0, 8.39, 47.96], [2.0, 14.89, 48.15], [0.0, 8.21, 45.32], [2.0, 10.51, 45.44], [2.0, 14.72, 45.39], [0.0, 12.81, 45.3], [2.0, 14.7, 42.6], [0.0, 8.55, 42.52], [0.0, 12.78, 42.52], [2.0, 10.86, 42.43], [0.0, 12.75, 39.75], [2.0, 15.06, 39.66], [2.0, 10.83, 39.66], [3.99, 8.9, 39.58], [2.0, 10.8, 36.89], [0.0, 13.11, 36.8], [0.0, 8.87, 36.8], [2.0, 15.42, 36.72], [0.0, 8.85, 34.03], [2.0, 11.16, 33.95], [2.0, 15.39, 33.94], [3.99, 13.47, 33.86], [2.0, 15.39, 31.27], [3.99, 9.28, 31.08], [0.0, 13.46, 31.19], [2.0, 11.45, 31.07], [0.0, 13.56, 28.56], [2.0, 15.6, 28.34], [2.0, 11.71, 28.38], [0.0, 9.9, 27.79]], "relaxed_positions_A": [[1.99, 3.24, 8.2], [3.99, 4.36, 7.56], [0.0, 16.92, 9.63], [2.0, 1.41, 9.73], [2.0, 2.83, 11.73], [0.0, 4.25, 11.69], [0.0, 0.0, 13.7], [2.0, 1.41, 13.7], [2.0, 2.82, 15.7], [0.0, 4.23, 15.7], [0.0, 0.0, 17.69], [2.0, 1.41, 17.69], [2.0, 2.82, 19.69], [0.0, 4.23, 19.69], [0.0, 16.86, 21.77], [2.0, 1.34, 21.64], [2.0, 2.97, 23.42], [0.0, 4.3, 23.6], [0.0, 0.43, 25.71], [2.0, 1.76, 25.49], [1.99, 8.88, 8.2], [3.99, 10.0, 7.56], [0.0, 5.63, 9.63], [2.0, 7.05, 9.73], [2.0, 8.48, 11.73], [0.0, 9.9, 11.69], [0.0, 5.64, 13.7], [2.0, 7.06, 13.7], [2.0, 8.47, 15.7], [0.0, 9.88, 15.7], [0.0, 5.64, 17.69], [2.0, 7.06, 17.69], [2.0, 8.47, 19.69], [0.0, 9.88, 19.69], [0.0, 5.69, 21.62], [2.0, 7.03, 21.61], [2.0, 8.34, 23.65], [0.0, 9.72, 23.54], [0.0, 5.67, 25.64], [2.0, 7.01, 25.64], [1.99, 14.53, 8.2], [3.99, 15.65, 7.56], [0.0, 11.28, 9.63], [2.0, 12.7, 9.73], [2.0, 14.12, 11.73], [0.0, 15.54, 11.69], [0.0, 11.29, 13.7], [2.0, 12.7, 13.7], [2.0, 14.11, 15.7], [0.0, 15.52, 15.7], [0.0, 11.29, 17.69], [2.0, 12.7, 17.69], [2.0, 14.11, 19.69], [0.0, 15.52, 19.69], [0.0, 11.31, 21.69], [2.0, 12.76, 21.76], [2.0, 14.12, 23.83], [0.0, 15.58, 23.95], [0.0, 11.04, 25.52], [2.0, 12.44, 25.64], [2.0, 1.65, 48.46], [0.01, 4.0, 48.27], [0.01, 16.83, 47.99], [2.0, 6.4, 48.17], [0.0, 16.65, 45.34], [2.0, 2.02, 45.46], [2.0, 6.23, 45.42], [0.0, 4.32, 45.32], [2.0, 6.21, 42.63], [0.0, 0.05, 42.54], [0.0, 4.29, 42.54], [2.0, 2.36, 42.46], [0.0, 4.26, 39.77], [2.0, 6.57, 39.69], [2.0, 2.33, 39.68], [3.99, 0.41, 39.6], [2.0, 2.31, 36.91], [0.0, 4.62, 36.83], [0.0, 0.38, 36.83], [2.0, 6.93, 36.74], [0.0, 0.35, 34.06], [2.0, 2.67, 33.97], [2.0, 6.9, 33.97], [3.99, 4.98, 33.89], [2.0, 6.84, 31.08], [3.99, 0.65, 31.14], [0.0, 4.9, 31.04], [2.0, 3.03, 30.93], [0.0, 4.57, 27.97], [2.0, 7.69, 28.27], [2.0, 2.7, 28.08], [0.0, 0.73, 28.29], [2.0, 10.12, 48.46], [0.01, 12.47, 48.27], [0.01, 8.36, 47.99], [2.0, 14.86, 48.17], [0.0, 8.19, 45.34], [2.0, 10.49, 45.46], [2.0, 14.7, 45.42], [0.0, 12.78, 45.32], [2.0, 14.68, 42.63], [0.0, 8.52, 42.54], [0.0, 12.75, 42.54], [2.0, 10.83, 42.46], [0.0, 12.73, 39.77], [2.0, 15.04, 39.69], [2.0, 10.8, 39.68], [3.99, 8.88, 39.6], [2.0, 10.77, 36.91], [0.0, 13.08, 36.83], [0.0, 8.85, 36.83], [2.0, 15.39, 36.74], [0.0, 8.82, 34.06], [2.0, 11.13, 33.97], [2.0, 15.36, 33.97], [3.99, 13.44, 33.89], [2.0, 15.39, 31.29], [3.99, 9.29, 31.06], [0.0, 13.46, 31.19], [2.0, 11.45, 31.09], [0.0, 13.57, 28.57], [2.0, 15.6, 28.3], [2.0, 11.71, 28.37], [0.0, 9.89, 27.82]], "largest_force_eV_per_A": 0.061}, "run_times": ["structure search with the learned potential PET-MAD and D3 (124 atoms): 123 s on 16 vCPUs (Intel Xeon).", "r²SCAN+rVV10 potentials and edges of a bulk crystal in our DFT code, 2 runs (2 to 4 atoms): 5 to 10 s each on 16 vCPUs (AMD EPYC, Intel Xeon).", "HSE06 band edges of a bulk crystal in our DFT code, 2 runs (2 to 4 atoms): 6 to 7 s each on 16 vCPUs (AMD EPYC).", "r²SCAN+rVV10 relaxation of a slab in our DFT code, 3 runs (60 to 124 atoms): 73 to 395 s each on 16 vCPUs (AMD EPYC, Intel Xeon).", "r²SCAN+rVV10 single point of a slab in our DFT code, 3 runs (60 to 124 atoms): 46 to 171 s each on 16 vCPUs (AMD EPYC)."]}